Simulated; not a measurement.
{"formula": "LiAlPo2", "space_group": "I-42d", "property": "band gap", "method": {"name": "HSE06, without phonons or spin–orbit coupling, but for the values that name the coupling", "program": "dft", "known_error": "We have no test against measurement on compounds of Po or At, and in our tests on 56 of Tl, Pb or Bi, HSE06 without spin–orbit coupling missed the measured gap by 0.5 eV on average, and was usually too wide."}, "notes": ["The change that spin–orbit coupling makes to the gap is from HSE06 made self-consistent with it.", "In our tests on 16 gaps under 4 eV, HSE06 with the coupling was 0.2 eV narrower than measured on average, and it can be 1 eV narrower in an ionic crystal.", "The remaining notes are on the crystal's structure and ground state.", "Nearly all the compounds of Po from which the hull is built are copies of like elements' compounds, so a missing competing phase is likelier than usual."], "values": {"band_gap_eV": 2.05, "gap_type": "direct", "valence_top_at": "Γ", "conduction_bottom_at": "Γ", "least_direct_gap_eV": 2.05, "band_gap_with_spin_orbit_eV": 1.23, "least_direct_gap_with_spin_orbit_eV": 1.23}, "structure": {"cell": {"a": 6.551, "c": 12.133}, "sites": [["Li", "4a", 0, 0, 0], ["Al", "4b", 0, 0, 0.5], ["Po", "8d", 0.2629, 0.25, 0.125]], "relaxed_in": "r²SCAN+rVV10", "starting_structure": "a guess, made by putting other elements into another crystal's structure, with its cell estimated from like compounds, by learned potentials and a fit to DFT's volumes"}, "ground_state": {"method": "r²SCAN+rVV10", "program": "dft", "energy_above_hull_meV_per_atom": 0, "band_gap_eV": 1.82, "band_gap_with_spin_orbit_eV": 1.09, "magnetic_order": "none"}, "run_times": {"this_property": ["HSE06 single point with band energies (8 atoms, 32 k-points, bands at 2 k-points): 29 s on 16 vCPUs (Intel Xeon).", "HSE06 single point (8 atoms, 16 k-points): 11 s on 16 vCPUs (Intel Xeon).", "HSE06+SOC single point (8 atoms, 16 k-points): 88 s on 16 vCPUs (Intel Xeon).", "Together these used 34 vCPU-minutes."]}}